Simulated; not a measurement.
{"subject": "Diffusion of Pd along the Σ7 (321)[-111] symmetric tilt boundary of Au (fcc)", "series": ["Solutes and the host's own atoms diffusing along the Σ7 (321)[-111] symmetric tilt boundary of Au (fcc), in which the moving element changes", "Diffusion of Pd along grain boundaries of Au (fcc), in which the boundary changes", "Diffusion of Pd along the Σ7 (321)[-111] symmetric tilt boundary of metals, in which the host changes"], "method": "Plane-wave PAW r²SCAN, at a cutoff of 420 eV, with no spin–orbit coupling, zero-point energy, tunnelling or entropy. The periodic cell has 132 sites and one defect, 9.2 Å from its images. Its size is fixed, as are the atoms at its second boundary, 12.4 Å away. The perfect crystal's cell has 108 sites, and meshes that are about as dense. A learned potential proposed the defect's forms and the hops between them, some of several atoms at once, within about 4.5 Å of the boundary. An optimiser of ours then relaxed on r²SCAN's forces the forms that might be lowest, and the forms and saddles of the lowest routes, aiming at 0.03 eV/Å, on 4 k-points and with a Gaussian smearing of 0.25 eV. Those runs had no spin. It passed by those of the host's hops that the potential, corrected by the case's DFT results, put about 0.3 eV or more under their route's top. Hops in which atoms pass from site to site in a ring round the cell were left out. Each relaxed hop was traced from end to end, in steps that move no atom by more than about 1 Å, so a short one may have no points but its ends and its top. No frequencies were calculated. Each energy is a single point on 24 k-points, with a search for lower electronic states, extrapolated from a smearing of 0.15 eV. There the program solves a few k-points and interpolates to the rest, and the search's trials take a coarser mesh. The other methods are such single points on r²SCAN's deciding structures, on 24 k-points, scaled to their own volume of Au: PBEsol (360 eV, lengths × 0.9893) and RPBE (360 eV, lengths × 1.0183). Lengths, charges and moments are r²SCAN's. A route is a chain of hops that carries Pd on without end, at least partly along the named direction, and its migration barrier is its highest point over that defect's lowest form. A guest and its vacancy or extra atom travel together, within about half the cell's width, so routes on which they part are left out. Each activation energy counts from the lowest state in its own cell, so where the boundary binds the mover it can have a higher one than the crystal and still carry more. An activation energy adds the cost of forming that defect from the lowest state of Pd in the same cell, with the host's atoms taken from or given to the perfect crystal.", "known_errors": "In random cases without a gap, a second search, twice as hard and on another potential, changed the easiest direction's value by 0.03 eV on average (2% of the mean value), and by over 0.1 eV in 4 of 32, and the other direction's by 0.02 eV on average (1% of the mean value), and by over 0.1 eV in 3 of 32. In tests, mostly of metals' grain boundaries, a new search in a cell of about twice the area changed the easiest direction's value by 0.15 eV on average (8% of the mean value), and by over 0.1 eV in 7 of 12, and the other direction's by 0.13 eV on average (6% of the mean value), and by over 0.1 eV in 3 of 11. One ordered boundary or interface at 0 K isn't a real one, which is more disordered and has many routes.", "lab_check": "This sort missed its lab check, of activation energies in metals. Differences between guests in one metal were off by 0.41 eV, or 148% of their measured size. Differences between metals' self-diffusion were off by 0.50 eV, or 54% of their measured size. Most guests' measurements are of the triple product, which includes segregation, and were compared with the route's top over the guest in the perfect crystal. The median of three of our higher-energy boundaries stood for a polycrystal. Each was taken in its easiest direction, though a real polycrystal needs the harder ones too.", "clean_boundary": {"method": "r²SCAN", "crystal": "fcc", "sigma": 7, "disorientation_deg": 38.21, "energy_J_m2": 0.347, "excess_volume_A": 0.29, "work_of_separation_J_m2": 1.75, "roomiest_hole_radius_A": 2.3, "roomiest_hole_radius_in_the_bulk_A": 2.06, "repeat_in_coincidence_cells": 1, "found_by": "A search of 2,826 trials on interatomic potentials, ranked by the learned PET-MAD, varied the grains' slide, the boundary's number of atoms and its repeat, at the crystal's composition. r²SCAN relaxed the lowest candidates, and this is the lowest of those that ended soundly, or the simplest that ties with it."}, "doubts": ["Some of these results are doubtful; see the notes after them."], "in_the_perfect_crystal": [{"defect": "Pd on a site", "searched": {"PET-MAD": {"starts": 5, "forms": 1}, "r²SCAN": {"forms": 1}}, "forms": [{"form": "A", "Pd": {"neighbours_A": {"Au": [2.89, 2.89, 2.89, 2.89, 2.89, 2.89, 2.89, 2.89, 2.89, 2.89, 2.89, 2.9]}, "next_atom_beyond_those_A": 4.12, "Voronoi_volume_A3": 17.1, "from_the_nearest_Au_site_A": 0.0, "Bader_charge_e": 0.08}, "over_the_lowest_form_eV": {"r²SCAN": 0.0}}], "lowest_form_over_the_lowest_state_of_Pd_here_eV": {"r²SCAN": 0.0, "PBEsol": 0.0, "RPBE": 0.0}}, {"defect": "Pd in place of Au, with one Au vacancy", "searched": {"PET-MAD": {"starts": 20, "forms": 4, "paths": 6}, "r²SCAN": {"forms": 4, "paths": 1}}, "forms": [{"form": "A", "Pd": {"neighbours_A": {"Au": [2.88, 2.88, 2.88, 2.88, 2.88, 2.88, 2.88, 2.88, 2.9, 2.9, 2.9, 2.9]}, "next_atom_beyond_those_A": 4.12, "Voronoi_volume_A3": 17.0, "from_the_nearest_Au_site_A": 0.02, "Bader_charge_e": 0.08}, "emptiest_Au_site_before_it_was_emptied": {"neighbours_A": {"Au": [2.92, 2.92, 2.92, 2.92, 2.92, 2.92, 2.92, 2.92, 2.92, 2.92, 2.92, 2.92]}, "next_atom_beyond_those_A": 4.12, "Voronoi_volume_A3": 17.5}, "nearest_atom_to_that_site_now_A": 2.84, "Pd_to_that_A": 4.11, "over_the_lowest_form_eV": {"r²SCAN": 0.0}}, {"form": "B", "Pd": {"neighbours_A": {"Au": [2.89, 2.89, 2.89, 2.89, 2.89, 2.89, 2.89, 2.89, 2.89, 2.9, 2.9, 2.94]}, "next_atom_beyond_those_A": 4.12, "Voronoi_volume_A3": 17.2, "from_the_nearest_Au_site_A": 0.0, "Bader_charge_e": 0.08}, "emptiest_Au_site_before_it_was_emptied": {"neighbours_A": {"Au": [2.92, 2.92, 2.92, 2.92, 2.92, 2.92, 2.92, 2.92, 2.92, 2.92, 2.92, 2.92]}, "next_atom_beyond_those_A": 4.12, "Voronoi_volume_A3": 17.5}, "nearest_atom_to_that_site_now_A": 2.85, "Pd_to_that_A": 5.83, "over_the_lowest_form_eV": {"r²SCAN": 0.03}}, {"form": "C", "Pd": {"neighbours_A": {"Au": [2.84, 2.85, 2.85, 2.85, 2.88, 2.88, 2.88, 2.88, 2.89, 2.89, 2.9]}, "next_atom_beyond_those_A": 4.08, "Voronoi_volume_A3": 17.9, "from_the_nearest_Au_site_A": 0.0, "Bader_charge_e": 0.08}, "emptiest_Au_site_before_it_was_emptied": {"neighbours_A": {"Au": [2.92, 2.92, 2.92, 2.92, 2.92, 2.92, 2.92, 2.92, 2.92, 2.92, 2.92, 2.92]}, "next_atom_beyond_those_A": 4.12, "Voronoi_volume_A3": 17.5}, "nearest_atom_to_that_site_now_A": 2.82, "Pd_to_that_A": 2.92, "over_the_lowest_form_eV": {"r²SCAN": 0.11}}], "lowest_form_over_the_lowest_state_of_Pd_here_eV": {"r²SCAN": 0.44, "PBEsol": 0.63, "RPBE": 0.3}, "main_hops": [{"hop": 1, "between_forms": ["C", "C"], "atoms_that_move_A": [["Pd", 2.92]], "Pd_at_the_top": {"neighbours_A": {"Au": [2.67, 2.67, 2.67, 2.67, 3.05, 3.05, 3.05, 3.06]}, "next_atom_beyond_those_A": 3.8, "Voronoi_volume_A3": 21.2, "Bader_charge_e": 0.08}, "top_over_its_two_ends_eV": {"r²SCAN": [0.84, 0.84]}, "top_over_the_lowest_form_eV": {"r²SCAN": 0.95}}], "lowest_route_in_any_direction": {"hops_in_a_repeat": 4, "repeat_A": 2.91, "highest_hop": 1, "migration_barrier_eV": {"r²SCAN": 0.95, "PBEsol": 1.13, "RPBE": 0.88}}}, {"defect": "Pd as an interstitial, or on a site beside an interstitial Au atom", "not_calculated": "The learned potential put this defect's forms, and any routes that it found, over 1 eV above another's."}], "at_the_boundary": [{"defect": "Pd on a site", "searched": {"PET-MAD": {"starts": 24, "forms": 8}, "r²SCAN": {"forms": 4}}, "forms": [{"form": "A", "Pd": {"height_A": 3.71, "neighbours_A": {"Au": [2.86, 2.87, 2.88, 2.89, 2.89, 2.9, 2.9, 2.91, 2.92, 2.93, 2.93, 2.96]}, "next_atom_beyond_those_A": 3.85, "Voronoi_volume_A3": 17.3, "from_the_nearest_Au_site_A": 0.03, "Bader_charge_e": 0.09}, "over_the_lowest_form_eV": {"r²SCAN": 0.0}}, {"form": "B", "Pd": {"height_A": 4.29, "neighbours_A": {"Au": [2.87, 2.87, 2.87, 2.87, 2.89, 2.89, 2.9, 2.9, 2.9, 2.91, 2.91, 2.94]}, "next_atom_beyond_those_A": 4.09, "Voronoi_volume_A3": 17.1, "from_the_nearest_Au_site_A": 0.03, "Bader_charge_e": 0.08}, "over_the_lowest_form_eV": {"r²SCAN": 0.02}}, {"form": "C", "Pd": {"height_A": 2.7, "neighbours_A": {"Au": [2.8, 2.81, 2.85, 2.85, 2.85, 2.86, 2.86, 2.88, 2.89, 2.9, 2.94]}, "next_atom_beyond_those_A": 3.88, "Voronoi_volume_A3": 17.6, "from_the_nearest_Au_site_A": 0.07, "Bader_charge_e": 0.08}, "over_the_lowest_form_eV": {"r²SCAN": 0.09}}], "lowest_form_over_the_lowest_state_of_Pd_here_eV": {"r²SCAN": 0.0, "PBEsol": 0.0, "RPBE": 0.0}}, {"defect": "Pd in place of Au, with one Au vacancy", "searched": {"PET-MAD": {"starts": 283, "forms": 264, "paths": 595}, "r²SCAN": {"forms": 31, "paths": 21, "further_tops_looked_at": 38}}, "forms": [{"form": "A", "Pd": {"height_A": 3.22, "neighbours_A": {"Au": [2.81, 2.85, 2.85, 2.86, 2.87, 2.87, 2.89, 2.89, 2.9, 2.91, 2.92, 3.02]}, "next_atom_beyond_those_A": 4.06, "Voronoi_volume_A3": 17.0, "from_the_nearest_Au_site_A": 0.08, "Bader_charge_e": 0.08}, "emptiest_Au_site_before_it_was_emptied": {"height_A": 0.6, "neighbours_A": {"Au": [2.72, 2.79, 2.79, 2.8, 2.82, 2.82, 2.82, 2.84, 2.91]}, "next_atom_beyond_those_A": 3.77, "Voronoi_volume_A3": 18.0}, "nearest_atom_to_that_site_now_A": 1.81, "Pd_to_that_A": 5.26, "host_atoms_well_off_their_sites": 1, "over_the_lowest_form_eV": {"r²SCAN": 0.0}}, {"form": "B", "Pd": {"height_A": 4.22, "neighbours_A": {"Au": [2.86, 2.87, 2.87, 2.88, 2.89, 2.89, 2.9, 2.9, 2.92, 2.93, 2.94, 2.98]}, "next_atom_beyond_those_A": 4.03, "Voronoi_volume_A3": 17.3, "from_the_nearest_Au_site_A": 0.07, "Bader_charge_e": 0.09}, "emptiest_Au_site_before_it_was_emptied": {"height_A": 0.6, "neighbours_A": {"Au": [2.72, 2.79, 2.79, 2.8, 2.82, 2.82, 2.82, 2.84, 2.91]}, "next_atom_beyond_those_A": 3.77, "Voronoi_volume_A3": 18.0}, "nearest_atom_to_that_site_now_A": 1.82, "Pd_to_that_A": 5.48, "host_atoms_well_off_their_sites": 1, "over_the_lowest_form_eV": {"r²SCAN": 0.02}}, {"form": "C", "Pd": {"height_A": 3.21, "neighbours_A": {"Au": [2.74, 2.83, 2.85, 2.86, 2.86, 2.87, 2.89, 2.89, 2.95, 2.97, 3.03, 3.08]}, "next_atom_beyond_those_A": 4.03, "Voronoi_volume_A3": 17.2, "from_the_nearest_Au_site_A": 0.11, "Bader_charge_e": 0.08}, "emptiest_Au_site_before_it_was_emptied": {"height_A": 0.6, "neighbours_A": {"Au": [2.72, 2.79, 2.79, 2.8, 2.82, 2.82, 2.82, 2.84, 2.91]}, "next_atom_beyond_those_A": 3.77, "Voronoi_volume_A3": 18.0}, "nearest_atom_to_that_site_now_A": 1.79, "Pd_to_that_A": 4.8, "host_atoms_well_off_their_sites": 1, "over_the_lowest_form_eV": {"r²SCAN": 0.03}}, {"form": "D", "Pd": {"height_A": 0.65, "neighbours_A": {"Au": [2.7, 2.74, 2.75, 2.77, 2.78, 2.79, 2.81, 2.83, 2.83]}, "next_atom_beyond_those_A": 3.41, "Voronoi_volume_A3": 17.3, "from_the_nearest_Au_site_A": 0.16, "Bader_charge_e": 0.06}, "emptiest_Au_site_before_it_was_emptied": {"height_A": 0.6, "neighbours_A": {"Au": [2.72, 2.79, 2.79, 2.8, 2.82, 2.82, 2.82, 2.84, 2.91]}, "next_atom_beyond_those_A": 3.77, "Voronoi_volume_A3": 18.0}, "nearest_atom_to_that_site_now_A": 1.83, "Pd_to_that_A": 5.17, "host_atoms_well_off_their_sites": 1, "over_the_lowest_form_eV": {"r²SCAN": 0.2}}, {"form": "E", "Pd": {"height_A": 0.63, "neighbours_A": {"Au": [2.7, 2.71, 2.74, 2.77, 2.77, 2.77, 2.8, 2.87, 2.9]}, "next_atom_beyond_those_A": 3.59, "Voronoi_volume_A3": 17.3, "from_the_nearest_Au_site_A": 0.24, "Bader_charge_e": 0.06}, "emptiest_Au_site_before_it_was_emptied": {"height_A": 0.6, "neighbours_A": {"Au": [2.72, 2.79, 2.79, 2.8, 2.82, 2.82, 2.82, 2.84, 2.91]}, "next_atom_beyond_those_A": 3.77, "Voronoi_volume_A3": 18.0}, "nearest_atom_to_that_site_now_A": 1.85, "Pd_to_that_A": 3.6, "host_atoms_well_off_their_sites": 1, "over_the_lowest_form_eV": {"r²SCAN": 0.22}}, {"form": "F", "Pd": {"height_A": 0.59, "neighbours_A": {"Au": [2.74, 2.75, 2.76, 2.76, 2.78, 2.8, 2.83, 2.84, 2.88]}, "next_atom_beyond_those_A": 3.57, "Voronoi_volume_A3": 17.6, "from_the_nearest_Au_site_A": 0.21, "Bader_charge_e": 0.06}, "emptiest_Au_site_before_it_was_emptied": {"height_A": 0.6, "neighbours_A": {"Au": [2.72, 2.79, 2.79, 2.8, 2.82, 2.82, 2.82, 2.84, 2.91]}, "next_atom_beyond_those_A": 3.77, "Voronoi_volume_A3": 18.0}, "nearest_atom_to_that_site_now_A": 1.93, "Pd_to_that_A": 4.57, "host_atoms_well_off_their_sites": 1, "over_the_lowest_form_eV": {"r²SCAN": 0.23}}, {"form": "G", "Pd": {"height_A": 0.97, "neighbours_A": {"Au": [2.71, 2.77, 2.79, 2.86, 2.86, 2.87, 2.88, 2.96, 2.98, 3.09]}, "next_atom_beyond_those_A": 3.44, "Voronoi_volume_A3": 18.5, "from_the_nearest_Au_site_A": 0.05, "Bader_charge_e": 0.09}, "emptiest_Au_site_before_it_was_emptied": {"height_A": 2.01, "neighbours_A": {"Au": [2.82, 2.84, 2.86, 2.9, 2.91, 2.93, 2.95, 2.97, 2.97, 2.97, 3.0]}, "next_atom_beyond_those_A": 3.52, "Voronoi_volume_A3": 18.5}, "nearest_atom_to_that_site_now_A": 2.72, "Pd_to_that_A": 4.43, "over_the_lowest_form_eV": {"r²SCAN": 0.46}}, {"form": "H", "Pd": {"height_A": 1.09, "neighbours_A": {"Au": [2.71, 2.73, 2.77, 2.82, 2.83, 2.84, 2.88, 2.93, 3.02, 3.11]}, "next_atom_beyond_those_A": 3.64, "Voronoi_volume_A3": 18.3, "from_the_nearest_Au_site_A": 0.12, "Bader_charge_e": 0.08}, "emptiest_Au_site_before_it_was_emptied": {"height_A": 2.01, "neighbours_A": {"Au": [2.82, 2.84, 2.86, 2.9, 2.91, 2.93, 2.95, 2.97, 2.97, 2.97, 3.0]}, "next_atom_beyond_those_A": 3.52, "Voronoi_volume_A3": 18.5}, "nearest_atom_to_that_site_now_A": 2.68, "Pd_to_that_A": 5.08, "over_the_lowest_form_eV": {"r²SCAN": 0.47}}], "lowest_form_over_the_lowest_state_of_Pd_here_eV": {"r²SCAN": 0.34, "PBEsol": 0.37, "RPBE": 0.25}, "main_hops": [{"hop": 1, "between_forms": ["one that isn't listed", "one that isn't listed"], "atoms_that_move_A": [["Au", 2.21], ["Pd", 2.08], ["Au", 1.0]], "Pd_at_the_top": {"height_A": 0.26, "neighbours_A": {"Au": [2.74, 2.75, 2.79, 2.79, 2.8, 2.84]}, "next_atom_beyond_those_A": 3.14, "Voronoi_volume_A3": 20.4, "Bader_charge_e": 0.09}, "top_over_the_lowest_form_eV": {"r²SCAN": 0.53}}, {"hop": 2, "between_forms": ["one that isn't listed", "one that isn't listed"], "atoms_that_move_A": [["Au", 2.4], ["Au", 0.9]], "Au_at_the_top": {"height_A": 0.45, "neighbours_A": {"Au": [2.67, 2.71, 2.74, 2.87, 2.87, 2.9]}, "next_atom_beyond_those_A": 3.33, "Voronoi_volume_A3": 20.7, "Bader_charge_e": -0.0}, "top_over_the_lowest_form_eV": {"r²SCAN": 0.53}}, {"hop": 3, "between_forms": ["H", "E"], "atoms_that_move_A": [["Au", 2.82], ["Pd", 2.62], ["Au", 1.83]], "Pd_at_the_top": {"height_A": 0.84, "neighbours_A": {"Au": [2.72, 2.74, 2.84, 2.89, 2.95, 2.95, 2.96, 2.96, 3.12, 3.3, 3.37]}, "next_atom_beyond_those_A": 3.65, "Voronoi_volume_A3": 19.5, "Bader_charge_e": 0.09}, "top_over_its_two_ends_eV": {"r²SCAN": [0.08, 0.33]}, "top_over_the_lowest_form_eV": {"r²SCAN": 0.54}}, {"hop": 4, "between_forms": ["F", "one that isn't listed"], "atoms_that_move_A": [["Au", 2.25], ["Au", 2.02], ["Au", 1.02]], "Au_at_the_top": {"height_A": 0.55, "neighbours_A": {"Au": [2.68, 2.73, 2.78, 2.79, 2.81, 2.96, 3.22, 3.3]}, "next_atom_beyond_those_A": 3.39, "Voronoi_volume_A3": 21.2, "Bader_charge_e": -0.01}, "top_over_the_lowest_form_eV": {"r²SCAN": 0.54}}, {"hop": 5, "between_forms": ["one that isn't listed", "one that isn't listed"], "atoms_that_move_A": [["Au", 2.68], ["Au", 0.94]], "Au_at_the_top": {"height_A": 0.56, "neighbours_A": {"Au": [2.66, 2.71, 2.75, 2.87, 2.88, 2.94, 3.21]}, "next_atom_beyond_those_A": 3.4, "Voronoi_volume_A3": 20.7, "Bader_charge_e": -0.01}, "top_over_the_lowest_form_eV": {"r²SCAN": 0.55}}, {"hop": 6, "between_forms": ["D", "E"], "atoms_that_move_A": [["Au", 2.69], ["Au", 1.99], ["Au", 0.89]], "Au_at_the_top": {"height_A": 0.57, "neighbours_A": {"Au": [2.67, 2.72, 2.76, 2.88, 2.88, 2.94, 3.2, 3.32]}, "next_atom_beyond_those_A": 3.52, "Voronoi_volume_A3": 20.6, "Bader_charge_e": -0.01}, "top_over_its_two_ends_eV": {"r²SCAN": [0.41, 0.39]}, "top_over_the_lowest_form_eV": {"r²SCAN": 0.6}}, {"hop": 7, "between_forms": ["G", "F"], "atoms_that_move_A": [["Au", 2.72], ["Pd", 2.66], ["Au", 1.98]], "Pd_at_the_top": {"height_A": 0.21, "neighbours_A": {"Au": [2.66, 2.69, 2.79, 2.85, 2.87, 2.88, 2.88]}, "next_atom_beyond_those_A": 3.19, "Voronoi_volume_A3": 19.8, "Bader_charge_e": 0.1}, "top_over_its_two_ends_eV": {"r²SCAN": [0.21, 0.44]}, "top_over_the_lowest_form_eV": {"r²SCAN": 0.67}}], "lowest_route_along_[-111]": {"hops_in_a_repeat": 26, "repeat_A": {"[-111]": 7.14, "[1-45]": 0.0}, "highest_hop": 6, "migration_barrier_eV": {"r²SCAN": 0.6, "PBEsol": 0.69, "RPBE": 0.57}}, "lowest_route_along_[1-45]": {"hops_in_a_repeat": 11, "repeat_A": {"[-111]": 2.38, "[1-45]": 4.46}, "highest_hop": 7, "migration_barrier_eV": {"r²SCAN": 0.67, "PBEsol": 0.81, "RPBE": 0.6}}}, {"defect": "Pd as an interstitial, or on a site beside an interstitial Au atom", "searched": {"PET-MAD": {"starts": 164, "forms": 40, "paths": 531}, "r²SCAN": {"forms": 15, "paths": 9, "further_tops_looked_at": 10}}, "forms": [{"form": "A", "Pd": {"height_A": 2.98, "neighbours_A": {"Au": [2.64, 2.74, 2.78, 2.79, 2.79, 2.82, 2.89, 2.9, 2.93, 2.95, 3.14, 3.15]}, "next_atom_beyond_those_A": 3.9, "Voronoi_volume_A3": 16.6, "from_the_nearest_Au_site_A": 0.36, "Bader_charge_e": 0.07}, "Au_atom_farthest_off_a_site": {"height_A": 0.58, "neighbours_A": {"Au": [2.64, 2.68, 2.69, 2.75, 2.77, 2.78, 2.8, 2.85], "Pd": [2.64]}, "next_atom_beyond_those_A": 3.38, "Voronoi_volume_A3": 16.2, "from_the_nearest_Au_site_A": 2.18}, "Pd_to_that_A": 2.64, "host_atoms_well_off_their_sites": 1, "over_the_lowest_form_eV": {"r²SCAN": 0.0}}, {"form": "B", "Pd": {"height_A": 3.28, "neighbours_A": {"Au": [2.79, 2.85, 2.86, 2.88, 2.88, 2.88, 2.88, 2.91, 2.91, 2.92, 2.95, 3.11, 3.38]}, "next_atom_beyond_those_A": 4.02, "Voronoi_volume_A3": 17.1, "from_the_nearest_Au_site_A": 0.08, "Bader_charge_e": 0.08}, "Au_atom_farthest_off_a_site": {"height_A": 0.58, "neighbours_A": {"Au": [2.63, 2.66, 2.69, 2.69, 2.76, 2.77, 2.78, 2.83, 2.87]}, "next_atom_beyond_those_A": 3.38, "Voronoi_volume_A3": 16.3, "from_the_nearest_Au_site_A": 2.18}, "Pd_to_that_A": 3.38, "host_atoms_well_off_their_sites": 1, "over_the_lowest_form_eV": {"r²SCAN": 0.02}}, {"form": "C", "Pd": {"height_A": 0.59, "neighbours_A": {"Au": [2.61, 2.63, 2.65, 2.66, 2.73, 2.73, 2.74, 2.78, 2.83]}, "next_atom_beyond_those_A": 3.35, "Voronoi_volume_A3": 15.7, "from_the_nearest_Au_site_A": 2.2, "Bader_charge_e": 0.04}, "over_the_lowest_form_eV": {"r²SCAN": 0.03}}, {"form": "D", "Pd": {"height_A": 3.88, "neighbours_A": {"Au": [2.78, 2.82, 2.82, 2.83, 2.83, 2.83, 2.85, 2.9, 2.94, 2.96, 2.97, 3.22]}, "next_atom_beyond_those_A": 3.95, "Voronoi_volume_A3": 17.0, "from_the_nearest_Au_site_A": 0.23, "Bader_charge_e": 0.08}, "Au_atom_farthest_off_a_site": {"height_A": 0.58, "neighbours_A": {"Au": [2.63, 2.66, 2.69, 2.69, 2.75, 2.77, 2.79, 2.83, 2.86]}, "next_atom_beyond_those_A": 3.41, "Voronoi_volume_A3": 16.3, "from_the_nearest_Au_site_A": 2.19}, "Pd_to_that_A": 4.49, "host_atoms_well_off_their_sites": 1, "over_the_lowest_form_eV": {"r²SCAN": 0.03}}, {"form": "E", "Pd": {"height_A": 1.28, "neighbours_A": {"Au": [2.72, 2.73, 2.74, 2.78, 2.8, 2.81, 2.82, 2.86, 2.98, 2.99]}, "next_atom_beyond_those_A": 3.43, "Voronoi_volume_A3": 17.5, "from_the_nearest_Au_site_A": 0.34, "Bader_charge_e": 0.07}, "Au_atom_farthest_off_a_site": {"height_A": 0.6, "neighbours_A": {"Au": [2.65, 2.65, 2.69, 2.69, 2.72, 2.79, 2.79, 2.84], "Pd": [2.72]}, "next_atom_beyond_those_A": 3.37, "Voronoi_volume_A3": 16.1, "from_the_nearest_Au_site_A": 2.23}, "Pd_to_that_A": 2.72, "host_atoms_well_off_their_sites": 1, "over_the_lowest_form_eV": {"r²SCAN": 0.16}}, {"form": "F", "Pd": {"height_A": 1.34, "neighbours_A": {"Au": [2.67, 2.68, 2.73, 2.74, 2.76, 2.77, 2.86, 2.88, 2.94, 3.09]}, "next_atom_beyond_those_A": 3.65, "Voronoi_volume_A3": 17.5, "from_the_nearest_Au_site_A": 0.56, "Bader_charge_e": 0.07}, "Au_atom_farthest_off_a_site": {"height_A": 0.56, "neighbours_A": {"Au": [2.63, 2.66, 2.7, 2.75, 2.77, 2.78, 2.8, 2.88], "Pd": [2.67]}, "next_atom_beyond_those_A": 3.4, "Voronoi_volume_A3": 16.3, "from_the_nearest_Au_site_A": 2.15}, "Pd_to_that_A": 2.67, "host_atoms_well_off_their_sites": 1, "over_the_lowest_form_eV": {"r²SCAN": 0.16}}, {"form": "G", "Pd": {"height_A": 1.16, "neighbours_A": {"Au": [2.69, 2.75, 2.76, 2.77, 2.82, 2.83, 2.84, 2.88, 2.96, 3.13]}, "next_atom_beyond_those_A": 3.81, "Voronoi_volume_A3": 17.8, "from_the_nearest_Au_site_A": 0.35, "Bader_charge_e": 0.07}, "Au_atom_farthest_off_a_site": {"height_A": 0.57, "neighbours_A": {"Au": [2.63, 2.67, 2.7, 2.7, 2.77, 2.78, 2.81, 2.84, 2.86]}, "next_atom_beyond_those_A": 3.42, "Voronoi_volume_A3": 16.4, "from_the_nearest_Au_site_A": 2.17}, "Pd_to_that_A": 4.31, "host_atoms_well_off_their_sites": 1, "over_the_lowest_form_eV": {"r²SCAN": 0.22}}], "lowest_form_over_the_lowest_state_of_Pd_here_eV": {"r²SCAN": 0.62, "PBEsol": 0.73, "RPBE": 0.51}, "main_hops": [{"hop": 1, "between_forms": ["C", "G"], "atoms_that_move_A": [["Au", 3.07], ["Au", 2.52], ["Pd", 2.51]], "Pd_at_the_top": {"height_A": 0.06, "neighbours_A": {"Au": [2.66, 2.71, 2.76, 2.76, 2.78, 2.85, 2.86, 2.89, 2.98, 3.15, 3.41]}, "next_atom_beyond_those_A": 3.86, "Voronoi_volume_A3": 17.5, "Bader_charge_e": 0.07}, "top_over_its_two_ends_eV": {"r²SCAN": [0.52, 0.34]}, "top_over_the_lowest_form_eV": {"r²SCAN": 0.56}}, {"hop": 2, "between_forms": ["E", "one that isn't listed"], "atoms_that_move_A": [["Pd", 2.88], ["Au", 2.47], ["Au", 2.44]], "Pd_at_the_top": {"height_A": 1.79, "neighbours_A": {"Au": [2.61, 2.64, 2.74, 2.76, 2.79, 2.84, 2.84, 2.88, 2.94]}, "next_atom_beyond_those_A": 3.38, "Voronoi_volume_A3": 17.5, "Bader_charge_e": 0.06}, "top_over_the_lowest_form_eV": {"r²SCAN": 0.56}}, {"hop": 3, "between_forms": ["G", "C"], "atoms_that_move_A": [["Au", 2.65], ["Pd", 2.48], ["Au", 2.25]], "Pd_at_the_top": {"height_A": 0.55, "neighbours_A": {"Au": [2.63, 2.68, 2.69, 2.71, 2.8, 2.92, 2.96, 2.99, 3.04, 3.31]}, "next_atom_beyond_those_A": 3.51, "Voronoi_volume_A3": 17.9, "Bader_charge_e": 0.08}, "top_over_its_two_ends_eV": {"r²SCAN": [0.37, 0.56]}, "top_over_the_lowest_form_eV": {"r²SCAN": 0.59}}, {"hop": 4, "between_forms": ["E", "F"], "atoms_that_move_A": [["Au", 2.31], ["Au", 2.26]], "Au_at_the_top": {"height_A": 0.83, "neighbours_A": {"Au": [2.66, 2.69, 2.74, 2.8, 2.84, 2.94, 2.98, 3.13, 3.38, 3.39, 3.46], "Pd": [2.74]}, "next_atom_beyond_those_A": 3.99, "Voronoi_volume_A3": 18.0, "Bader_charge_e": -0.03}, "top_over_its_two_ends_eV": {"r²SCAN": [0.45, 0.45]}, "top_over_the_lowest_form_eV": {"r²SCAN": 0.61}}], "lowest_route_along_[-111]": {"highest_hop": 3, "migration_barrier_eV": {"r²SCAN": 0.59, "PBEsol": 0.76, "RPBE": 0.53}}, "lowest_route_along_[1-45]": {"highest_hop": 4, "migration_barrier_eV": {"r²SCAN": 0.61, "PBEsol": 0.76, "RPBE": 0.56}}}], "result": {"in the perfect crystal": {"carried_in_r²SCAN_by": "Pd in place of Au, with one Au vacancy", "activation_energy_eV": {"r²SCAN": 1.38, "PBEsol": 1.75, "RPBE": 1.18}}, "along [-111]": {"carried_in_r²SCAN_by": "Pd in place of Au, with one Au vacancy", "activation_energy_eV": {"r²SCAN": 0.94, "PBEsol": 1.06, "RPBE": 0.82}}, "along [1-45]": {"carried_in_r²SCAN_by": "Pd in place of Au, with one Au vacancy", "activation_energy_eV": {"r²SCAN": 1.01, "PBEsol": 1.17, "RPBE": 0.85}}, "segregation_energy_eV_negative_if_bound": {"r²SCAN": 0.05, "PBEsol": 0.03, "RPBE": 0.04}, "easiest_top_over_the_lowest_state_in_the_perfect_crystal_eV": {"r²SCAN": 0.99, "PBEsol": 1.09, "RPBE": 0.86}, "easiest_direction_less_the_perfect_crystal_eV": {"r²SCAN": -0.44, "PBEsol": -0.7, "RPBE": -0.36}, "agreement": "The methods agree on the sign. In r²SCAN, PBEsol and RPBE the activation energy is lower along the boundary. They span 0.34 eV, or 49% of the largest.", "with_the_segregation_energy_counted": {"about": "That difference plus the segregation energy is the change in the activation energy of the flux of Pd, while it's dilute and in equilibrium with the perfect crystal. A strongly bound one soon fills its sites, and then gains less.", "easiest_direction_less_the_perfect_crystal_eV": {"r²SCAN": -0.4, "PBEsol": -0.66, "RPBE": -0.32}, "agreement": "The methods agree on the sign. In r²SCAN, PBEsol and RPBE that flux has a lower activation energy along the boundary. They span 0.34 eV, or 52% of the largest."}, "log10_rates": {"about": "The common logarithm of (kT/h) exp(−E/kT), per second, with that activation energy as E. The prefactor is assumed, and entropies and correlation are left out, so it may be off by a few powers of ten.", "at_100_C": {"easiest direction": {"r²SCAN": 0.2, "PBEsol": -1.4, "RPBE": 1.8, "spread": 3.2}, "perfect crystal": {"r²SCAN": -5.7, "PBEsol": -10.7, "RPBE": -3.0, "spread": 7.7}}, "at_400_C": {"easiest direction": {"r²SCAN": 6.1, "PBEsol": 5.2, "RPBE": 7.0, "spread": 1.8}, "perfect crystal": {"r²SCAN": 2.8, "PBEsol": 0.0, "RPBE": 4.3, "spread": 4.3}}}}, "structures": {"of": "Pd in place of Au, with one Au vacancy, at the boundary, relaxed in r²SCAN", "cell_A": [[9.5251, -4.4549, 0.0], [2.3813, 8.9099, 0.0], [0.0, 0.0, 24.8377]], "boundary_at_z_A": 12.42, "symbols": "Au Au Au Au Au Au Au Au Au Au Au Au Au Au Au Au Au Au Au Au Au Au Au Au Au Au Au Au Au Au Au Au Au Au Au Au Au Au Au Au Au Au Au Au Au Au Au Au Au Au Au Au Au Au Au Au Au Au Au Au Au Au Au Au Au Au Au Au Au Au Au Au Au Au Au Au Au Au Au Au Au Au Au Au Au Au Au Au Au Au Au Au Au Au Au Au Au Au Au Au Au Au Au Au Au Au Au Au Au Au Au Au Au Au Au Au Au Au Au Au Au Au Au Au Au Au Au Au Au Au Pd", "lowest_form_A": [[4.02, 5.6, 0.6], [1.84, 7.3, 1.0], [1.71, 4.18, 1.45], [-1.86, 4.18, 23.39], [0.65, 2.84, 23.84], [0.44, 5.6, 24.24], [11.16, 5.6, 0.6], [8.98, 7.3, 1.0], [8.85, 4.18, 1.45], [5.28, 4.18, 23.39], [7.79, 2.84, 23.84], [7.59, 5.6, 24.24], [8.78, 10.05, 0.6], [6.6, 11.75, 1.0], [6.47, 8.64, 1.45], [2.9, 8.64, 23.39], [5.41, 7.3, 23.84], [5.21, 10.05, 24.24], [-0.59, 5.86, 2.02], [-0.58, 3.06, 2.67], [4.19, 4.63, 3.26], [1.8, 6.18, 3.7], [1.82, 3.34, 4.28], [-0.55, 4.94, 4.87], [-0.56, 2.09, 5.43], [1.82, 8.11, 5.96], [1.82, 5.26, 6.51], [1.84, 2.42, 7.04], [-0.55, 3.99, 7.68], [4.19, 5.6, 8.15], [1.86, 7.18, 8.76], [-0.52, 5.89, 9.82], [-0.42, 3.14, 10.56], [4.32, 4.79, 10.86], [1.78, 6.1, 11.44], [2.16, 3.34, 11.82], [0.26, 1.91, 13.21], [0.55, 4.73, 13.72], [2.89, 3.06, 14.46], [2.89, 5.9, 15.0], [-1.8, 4.31, 15.45], [0.52, 2.77, 16.0], [0.53, 5.59, 16.63], [2.91, 4.01, 17.22], [2.94, 6.88, 17.77], [0.57, 0.84, 18.33], [0.56, 3.67, 18.85], [0.56, 6.54, 19.4], [2.97, 4.97, 19.98], [-1.79, 3.35, 20.53], [0.58, 1.74, 21.13], [0.59, 4.63, 21.58], [2.98, 3.08, 22.18], [2.97, 5.86, 22.82], [6.56, 5.86, 2.02], [6.57, 3.06, 2.67], [11.33, 4.63, 3.26], [8.95, 6.19, 3.71], [8.96, 3.33, 4.28], [6.6, 4.94, 4.86], [6.58, 2.07, 5.44], [8.98, 8.12, 6.01], [8.97, 5.28, 6.5], [8.98, 2.38, 7.04], [6.58, 3.95, 7.62], [11.36, 5.61, 8.14], [9.05, 7.18, 8.9], [9.01, 4.33, 9.19], [6.68, 5.82, 9.75], [6.64, 3.03, 10.49], [11.42, 4.78, 10.86], [9.41, 6.43, 12.16], [9.14, 3.49, 11.83], [5.37, 3.39, 13.01], [7.64, 1.67, 13.3], [7.68, 4.76, 13.85], [10.05, 3.06, 14.43], [10.03, 5.9, 14.95], [5.29, 4.36, 15.63], [7.68, 2.74, 16.05], [7.69, 5.6, 16.66], [10.06, 4.0, 17.21], [10.1, 6.88, 17.73], [7.71, 0.82, 18.3], [7.71, 3.67, 18.86], [7.72, 6.55, 19.4], [10.12, 4.96, 19.96], [5.35, 3.35, 20.56], [7.72, 1.74, 21.13], [7.74, 4.64, 21.58], [10.12, 3.07, 22.17], [10.12, 5.86, 22.81], [4.17, 10.31, 2.02], [4.18, 7.52, 2.67], [8.96, 9.08, 3.27], [6.57, 10.64, 3.7], [6.59, 7.79, 4.28], [4.21, 9.41, 4.86], [4.19, 6.53, 5.42], [6.59, 12.57, 5.97], [6.6, 9.72, 6.5], [6.61, 6.84, 7.02], [4.2, 8.44, 7.61], [8.98, 10.03, 8.22], [6.61, 11.65, 8.77], [6.62, 8.7, 9.18], [4.24, 10.36, 9.76], [4.28, 7.58, 10.48], [9.17, 9.11, 11.08], [6.61, 10.41, 11.42], [6.89, 7.64, 11.8], [3.04, 7.96, 13.02], [5.18, 6.18, 13.35], [5.42, 9.21, 13.79], [7.74, 7.54, 14.42], [7.71, 10.33, 15.0], [2.92, 8.85, 15.61], [5.29, 7.24, 16.06], [5.32, 10.06, 16.65], [7.72, 8.45, 17.19], [7.7, 11.33, 17.78], [5.32, 5.29, 18.34], [5.34, 8.14, 18.85], [5.33, 11.0, 19.41], [7.74, 9.42, 19.96], [2.97, 7.81, 20.55], [5.35, 6.2, 21.13], [5.36, 9.09, 21.58], [7.74, 7.53, 22.17], [7.74, 10.31, 22.81], [1.84, 4.31, 9.2]], "top_of_the_easiest_route_A": [[4.02, 5.6, 0.6], [1.84, 7.3, 1.0], [1.71, 4.18, 1.45], [-1.86, 4.18, 23.39], [0.65, 2.84, 23.84], [0.44, 5.6, 24.24], [11.16, 5.6, 0.6], [8.98, 7.3, 1.0], [8.85, 4.18, 1.45], [5.28, 4.18, 23.39], [7.79, 2.84, 23.84], [7.59, 5.6, 24.24], [8.78, 10.05, 0.6], [6.6, 11.75, 1.0], [6.47, 8.64, 1.45], [2.9, 8.64, 23.39], [5.41, 7.3, 23.84], [5.21, 10.05, 24.24], [-0.58, 5.86, 2.02], [-0.56, 3.06, 2.67], [4.21, 4.64, 3.26], [1.83, 6.2, 3.71], [1.85, 3.35, 4.28], [-0.5, 4.96, 4.87], [-0.52, 2.1, 5.44], [1.88, 8.14, 5.99], [1.88, 5.29, 6.52], [1.92, 2.4, 7.03], [-0.48, 4.01, 7.65], [4.26, 5.63, 8.17], [1.95, 7.22, 8.85], [1.96, 4.23, 9.2], [-0.45, 5.96, 9.76], [-0.28, 3.24, 10.63], [4.37, 4.76, 10.91], [1.79, 5.84, 11.47], [-1.74, 3.48, 13.02], [0.43, 1.77, 13.32], [0.64, 4.7, 13.79], [2.85, 3.01, 14.53], [2.91, 5.86, 14.98], [-1.91, 4.33, 15.62], [0.45, 2.74, 16.08], [0.5, 5.56, 16.66], [2.91, 3.99, 17.21], [2.89, 6.85, 17.78], [0.49, 0.81, 18.38], [0.52, 3.66, 18.86], [0.52, 6.53, 19.41], [2.95, 4.96, 19.97], [-1.83, 3.33, 20.54], [0.56, 1.73, 21.15], [0.57, 4.63, 21.58], [2.97, 3.08, 22.18], [2.97, 5.86, 22.82], [6.56, 5.86, 2.02], [6.58, 3.07, 2.66], [11.36, 4.64, 3.26], [8.98, 6.2, 3.71], [9.0, 3.35, 4.28], [6.63, 4.96, 4.85], [6.63, 2.1, 5.42], [9.03, 8.13, 5.99], [9.02, 5.31, 6.5], [9.06, 2.45, 7.04], [6.65, 4.02, 7.63], [11.44, 5.65, 8.16], [9.13, 7.23, 8.86], [9.06, 4.39, 9.23], [6.62, 5.99, 9.78], [6.76, 3.21, 10.55], [11.54, 4.92, 10.86], [8.69, 6.21, 11.55], [9.39, 3.44, 11.85], [4.97, 2.74, 12.66], [7.56, 1.83, 13.26], [7.54, 4.67, 13.64], [9.94, 3.02, 14.51], [9.92, 5.86, 14.93], [5.27, 4.28, 15.32], [7.57, 2.72, 16.03], [7.61, 5.56, 16.55], [9.96, 3.98, 17.24], [10.01, 6.84, 17.75], [7.65, 0.8, 18.33], [7.64, 3.65, 18.85], [7.66, 6.51, 19.38], [10.06, 4.95, 19.99], [5.32, 3.34, 20.53], [7.7, 1.73, 21.13], [7.7, 4.62, 21.58], [10.1, 3.07, 22.18], [10.11, 5.86, 22.82], [4.18, 10.31, 2.02], [4.19, 7.52, 2.67], [8.98, 9.09, 3.26], [6.59, 10.65, 3.69], [6.62, 7.8, 4.26], [4.25, 9.41, 4.86], [4.23, 6.55, 5.43], [6.64, 12.59, 5.97], [6.65, 9.75, 6.46], [6.66, 6.88, 7.0], [4.26, 8.45, 7.65], [9.07, 10.11, 8.14], [6.76, 11.66, 8.82], [6.74, 8.78, 9.14], [4.45, 10.3, 9.81], [4.37, 7.59, 10.62], [9.12, 9.3, 10.86], [6.55, 9.01, 11.84], [2.8, 7.84, 13.0], [5.2, 6.26, 13.13], [5.09, 9.1, 14.08], [7.57, 7.48, 14.14], [7.59, 10.2, 14.99], [2.78, 8.8, 15.67], [5.26, 7.1, 16.06], [5.23, 10.02, 16.76], [7.61, 8.39, 17.19], [7.65, 11.3, 17.72], [5.29, 5.23, 18.27], [5.28, 8.08, 18.88], [5.3, 11.0, 19.43], [7.7, 9.4, 19.96], [2.94, 7.79, 20.56], [5.32, 6.18, 21.13], [5.33, 9.08, 21.58], [7.73, 7.52, 22.16], [7.73, 10.31, 22.82], [2.32, 3.14, 11.84]]}, "notes_on_the_results": {"doubts": ["For Pd in place of Au, with one Au vacancy, at the boundary: its highest hop along [1-45] moves 3 atoms at once, by 7.4 Å in all, in a cell only 9.2 Å wide, so its barrier may depend on that width.", "For Pd as an interstitial, or on a site beside an interstitial Au atom, at the boundary: its highest hop along [-111] moves 3 atoms at once, by 7.4 Å in all, in a cell only 9.2 Å wide, so its barrier may depend on that width."]}, "run_times": ["search for forms and paths on the learned potential PET-MAD, 27 runs (107 to 133 atoms): 2 to 2,453 s each on 8 vCPUs (AMD EPYC, Intel Xeon).", "search for forms and paths on the learned potential PET-MAD, 2 runs (131 to 133 atoms): 2,902 to 2,997 s each on 16 vCPUs (AMD EPYC).", "r²SCAN relaxations of forms, paths and saddles in the DFT code, 99 runs (107 to 133 atoms): 90 to 8,887 s each on 8 vCPUs (AMD EPYC, Intel Xeon).", "r²SCAN single point, with a search for lower electronic states, in the DFT code, 9 runs (107 to 132 atoms): 30 to 40 s each on one H200.", "PBEsol stresses of the perfect crystal, for its lattice, in the DFT code (1 atoms): 5 s on 16 vCPUs (AMD EPYC).", "PBEsol single point, with a search for lower electronic states, in the DFT code, 6 runs (107 to 132 atoms): 19 to 40 s each on one H200.", "RPBE stresses of the perfect crystal, for its lattice, in the DFT code (1 atoms): 8 s on 16 vCPUs (AMD EPYC).", "RPBE single point, with a search for lower electronic states, in the DFT code, 6 runs (107 to 132 atoms): 13 to 31 s each on one H200.", "r²SCAN single point, with a search for lower electronic states, in the DFT code, 26 runs (131 to 133 atoms): 736 to 2,562 s each on 16 vCPUs (AMD EPYC, AMD EPYC 9755, Intel Xeon).", "PBEsol single point, with a search for lower electronic states, in the DFT code, 11 runs (108 to 133 atoms): 100 to 1,241 s each on 16 vCPUs (AMD EPYC, Intel Xeon).", "RPBE single point, with a search for lower electronic states, in the DFT code, 9 runs (108 to 133 atoms): 82 to 852 s each on 16 vCPUs (AMD EPYC, Intel Xeon).", "RPBE single point, with a search for lower electronic states, in the DFT code, 2 runs (133 atoms): 23 to 25 s each on one H100.", "r²SCAN single point, with a search for lower electronic states, in the DFT code (107 atoms): 44 s on one H100."]}